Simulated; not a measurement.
{"material": "P-4m2 CdZnTe₂(100) [zincblende (110)] on Pmc2₁ ScAlN₂(100) [wurtzite (11-20)]", "family": "junctions of semiconductors and insulators", "design": {"substrate": "ScAlN2", "film": "CdZnTe2", "fit": 1}, "method": "One abrupt interface between two stoichiometric slabs in vacuum, at 0 K, with the film strained to the substrate. Indices are on the axes of each space group's standard setting. Each crystal was relaxed beforehand in r²SCAN+rVV10 in VASP. The learned potential PET-MAD ranked its faces and endings, and with D3 chose the arrangement, and but for magnetic metals and some other magnets set the film's thinning and inner displacements and each slab's far face, which DFT holds as they are. r²SCAN+rVV10 in our DFT code (PAW, 480 eV, dipole correction) relaxed up to 6 Å on each side of the interface, and the same atoms of each slab alone, for up to three pairs of endings. The values are those of the pair with the highest work of separation less the cost of its two cuts, which is the potential's less what the bare slabs gain in DFT. Band edges are those of the unstrained bulk crystals in HSE06, plus any spin–orbit shift from r²SCAN in VASP, lined up by the atoms' potentials in each slab's middle, and followed to the interface along any field there.", "check_against_measurements": {"summary": "The valence offsets were compared with published measurements on 103 pairs, whatever face was measured, and the conduction offsets on 40, many of them derived from measured gaps. They were 0.91 and 0.93 eV off (root mean square). Half of the valence offsets were within 0.38 eV, but 19 missed by over 1 eV, and the worst by 3.9 eV. Sorted afterwards, those with a face that is said to be made neutral by a partly filled plane, or with a warning of a field, did no better than predicting no change, and those with a gap of over 6 eV were about 1.2 eV off. The work and the dipole are unchecked. About a fifth of the library was added after this comparison: most of its magnets, ordered alloys and semimetals, every crystal of over 24 atoms, and those with Pr, Nd or a noble gas.", "properties": {"valence offset": {"bar": "missed, with a mean error in a change of 0.92 eV, against a bar of 0.35 and 1.76 for predicting no change", "least_change_taken_as_resolved": "0.95 eV"}, "conduction offset": {"bar": "missed, with a mean error in a change of 0.70 eV, against a bar of 0.35 and 1.42 for predicting no change", "least_change_taken_as_resolved": "0.95 eV"}}}, "warnings": ["Under this face, ScAlN₂'s ordered cell has planes with unlike shares of Sc and Al, where a random alloy's are alike. So its bare levels and the values belong to this ordering and ending, and needn't be the alloy's.", "Under this face, CdZnTe₂'s ordered cell has planes with unlike shares of Cd and Zn, where a random alloy's are alike. So its bare levels and the values belong to this ordering and ending, and needn't be the alloy's.", "ScAlN₂ is a small ordered cell, which stands for a crystal whose mixed atoms are usually disordered. Its gap and band edges may differ from a random one's by a few tenths of an eV.", "CdZnTe₂ is a small ordered cell, which stands for a crystal whose mixed atoms are usually disordered. Its gap and band edges may differ from a random one's by a few tenths of an eV.", "Nothing tests how far the two crystals would react in time, or whether this interface could be grown. Other faces, endings or oxygen contents can give very different values."], "caution": "Some of these results are doubtful; see the notes after them.", "substrate": {"formula": "ScAlN2", "space_group": "Pmc2_1", "lattice_lengths_A": [3.322, 5.916, 4.934], "face": "(100)", "cells_in_the_ending": 1, "outer_planes_before_relaxing": "Sc₂N₂, Al₂N₂ at 1.7 Å", "on_the_relaxed_bare_face": "each element's outermost atom lies at a depth of 0.0 Å for Sc, 0.1 Å for N and 1.7 Å for Al", "hse06_gap_eV": 4.21, "r2scan_rvv10_gap_without_spin_orbit_coupling_eV": 3.37, "spin_orbit_coupling_included": false, "bare_ionisation_energy_eV": 3.92, "bare_electron_affinity_eV": -0.28}, "film": {"formula": "CdZnTe2", "space_group": "P-4m2", "lattice_lengths_A": [4.431, 4.431, 6.381], "face": "(100)", "cells_in_the_ending": 1, "outer_planes_before_relaxing": "ZnTe, CdTe at 2.2 Å", "on_the_relaxed_bare_face": "each element's outermost atom lies at a depth of 0.0 Å for Te, 0.8 Å for Zn and 2.3 Å for Cd", "note": "The lattice lengths are the unstrained crystal's, and the bare levels the strained film's.", "hse06_gap_eV": 1.53, "r2scan_rvv10_gap_without_spin_orbit_coupling_eV": 1.36, "spin_orbit_coupling_included": true, "bare_ionisation_energy_eV": 5.44, "bare_electron_affinity_eV": 3.91}, "fit": "4 cells of CdZnTe₂(100) on 4 of ScAlN₂(100), with [011] along [01-1], in 116.7 Å² and 272 atoms; the film is strained by +4.6% and −1.3% in the plane and −0.7% along its normal", "values": {"valence_offset_eV": 0.49, "conduction_offset_eV": -2.19, "work_of_separation_J_per_m2": 0.79, "shortest_distance_across_A": 1.91, "interface_dipole_eV": 2.0, "alignment": "straddling (type I), with the lower conduction edge in CdZnTe₂ and the higher valence edge in CdZnTe₂"}, "standard_errors": {}, "definitions": {"valence_offset_eV": "The film's valence edge less the substrate's.", "conduction_offset_eV": "The film's conduction edge less the substrate's.", "work_of_separation_J_per_m2": "The energy to part the interface into two relaxed slabs, with the film still strained.", "shortest_distance_across_A": "The shortest distance between an atom of the substrate and one of the film.", "interface_dipole_eV": "How far joining raises the film's levels against the substrate's, from where a common vacuum level puts them."}, "search": ["the learned potential PET-MAD, with D3's dispersion, relaxed 64 placings of 4 pairs of endings, and has a work of separation of 0.83 J/m² for this one", "ScAlN₂ ends, before relaxing and in one cell of its face, in Sc₂N₂, Al₂N₂ at 1.7 Å", "CdZnTe₂ ends, before relaxing and in one cell of its face, in ZnTe, CdTe at 2.2 Å", "ScAlN₂'s indices are on its ordered cell's axes, and its (100) is the (11-20) face of its parent wurtzite", "CdZnTe₂'s indices are on its ordered cell's axes, and its (100) is the (110) face of its parent zincblende"], "other_endings": ["in the same DFT with CdZnTe₂ ending in CdTe, ZnTe at 2.2 Å, which ranks 0.03 J/m² behind: valence offset +0.59 eV, conduction offset −2.09 eV, dipole +1.97 eV and work of separation 0.77 J/m², with a bare ionisation energy of 5.30 eV for CdZnTe₂ and Cd–N nearest across (its joined cell's furthest atom, of Cd, moved 1.48 Å; less sure, for states deep in a bare slab's gap and a rearranged joined cell)", "in the same DFT with ScAlN₂ ending in Al₂N₂, Sc₂N₂ at 1.7 Å, which ranks 0.12 J/m² behind: valence offset +1.88 eV, conduction offset −0.80 eV, dipole +0.48 eV and work of separation 0.68 J/m², with a bare ionisation energy of 6.84 eV for ScAlN₂ and Zn–N nearest across (its joined cell's furthest atom, of Zn, moved 1.04 Å)"], "bonding": "shortest distance across 1.91 Å (Zn–N, the film's atom first); contacts within 1.17 times their covalent radii and 0.7 Å of both atoms' shortest: Zn–N 2.6 per nm² at 1.91–1.95 Å, Te–Sc 4.3 per nm² at 2.88–3.12 Å", "structure": {"cell_A": [[4.934, 5.916, 0.0], [-9.868, 11.831, 0.0], [0.0, 0.0, 53.76]], "symbols": "Al Al N N Sc Sc N N Al Al N N Sc Sc N N Al Al N N Sc Sc N N Al Al N N Sc Sc N N Al Al N N Sc Sc N N Al Al N N Sc Sc N N Al Al N N Sc Sc N N Al Al N N Sc Sc N N Al Al N N Sc Sc N N Al Al N N Sc Sc N N Al Al N N Sc Sc N N Al Al N N Sc Sc N N Al Al N N Sc Sc N N Al Al N N Sc Sc N N Al Al N N Sc Sc N N Al Al N N Sc Sc N N Al Al N N Sc Sc N N Al Al N N Sc Sc N N Al Al N N Sc Sc N N Al Al N N Sc Sc N N Al Al N N Sc Sc N N Al Al N N Sc Sc N N Al Al N N Sc Sc N N Al Al N N Sc Sc N N Cd Te Zn Te Cd Te Zn Te Cd Te Zn Te Cd Te Zn Te Cd Te Zn Te Cd Te Zn Te Cd Te Zn Te Cd Te Zn Te Cd Te Zn Te Cd Te Zn Te Cd Te Zn Te Cd Te Zn Te Cd Te Zn Te Cd Te Zn Te Cd Te Zn Te Cd Te Zn Te Cd Te Zn Te Cd Te Zn Te Cd Te Zn Te Cd Te Zn Te", "substrate_atoms": 192, "positions_from_the_learned_potential_A": [[-2.3, 9.6, 6.96], [-4.77, 8.14, 6.96], [-0.55, 9.75, 6.65], [-3.02, 8.0, 6.65], [-0.01, 10.83, 8.27], [-2.48, 6.92, 8.27], [-2.8, 10.73, 8.35], [-0.34, 7.02, 8.35], [-2.38, 9.81, 10.01], [-4.85, 7.94, 10.01], [-0.5, 9.72, 9.96], [-2.96, 8.03, 9.96], [-0.0, 10.79, 11.64], [-2.47, 6.95, 11.64], [-2.77, 10.75, 11.64], [-0.31, 7.0, 11.64], [-2.38, 9.82, 13.3], [-4.84, 7.93, 13.3], [-0.5, 9.7, 13.3], [-2.96, 8.05, 13.3], [-0.0, 10.79, 14.96], [-2.47, 6.95, 14.96], [-2.77, 10.75, 14.96], [-0.31, 7.0, 14.96], [-2.38, 9.82, 16.62], [-4.84, 7.93, 16.62], [-0.5, 9.7, 16.62], [-2.96, 8.05, 16.62], [-0.0, 10.79, 18.28], [-2.47, 6.95, 18.28], [-2.77, 10.75, 18.28], [-0.31, 7.0, 18.28], [-2.38, 9.82, 19.94], [-4.84, 7.93, 19.94], [-0.5, 9.7, 19.94], [-2.96, 8.05, 19.94], [0.01, 10.82, 21.57], [-2.45, 6.94, 21.61], [-2.78, 10.77, 21.55], [-0.31, 6.97, 21.63], [-2.33, 9.87, 23.19], [-4.85, 7.92, 23.15], [-0.46, 9.7, 23.22], [-2.96, 8.1, 23.25], [0.02, 10.78, 24.87], [-2.8, 7.02, 24.97], [-2.63, 10.9, 24.74], [-0.57, 7.12, 25.02], [-7.23, 9.6, 6.96], [-4.77, 14.06, 6.96], [-5.48, 9.75, 6.65], [-3.02, 13.91, 6.65], [-4.95, 10.83, 8.27], [-2.48, 12.83, 8.27], [-7.74, 10.73, 8.35], [-5.27, 7.02, 8.35], [-7.31, 9.81, 10.01], [-4.85, 13.86, 10.01], [-5.43, 9.72, 9.96], [-2.96, 13.94, 9.96], [-4.94, 10.79, 11.64], [-2.47, 12.87, 11.64], [-7.71, 10.75, 11.64], [-5.24, 7.0, 11.64], [-7.31, 9.82, 13.3], [-4.84, 13.84, 13.3], [-5.43, 9.7, 13.3], [-2.96, 13.96, 13.3], [-4.94, 10.79, 14.96], [-2.47, 12.87, 14.96], [-7.71, 10.75, 14.96], [-5.24, 7.0, 14.96], [-7.31, 9.82, 16.62], [-4.84, 13.84, 16.62], [-5.43, 9.7, 16.62], [-2.96, 13.96, 16.62], [-4.94, 10.79, 18.28], [-2.47, 12.87, 18.28], [-7.71, 10.75, 18.28], [-5.24, 7.0, 18.28], [-7.31, 9.82, 19.94], [-4.84, 13.84, 19.94], [-5.43, 9.7, 19.94], [-2.96, 13.96, 19.94], [-4.95, 10.8, 21.63], [-2.48, 12.87, 21.6], [-7.72, 10.73, 21.66], [-5.26, 7.01, 21.54], [-7.3, 9.81, 23.33], [-4.85, 13.77, 23.22], [-5.43, 9.68, 23.32], [-2.96, 13.95, 23.34], [-4.69, 10.72, 24.93], [-2.29, 12.87, 24.94], [-7.8, 10.7, 25.03], [-5.16, 6.84, 24.65], [2.63, 3.69, 6.96], [0.17, 2.23, 6.96], [-5.48, 15.67, 6.65], [-7.95, 13.91, 6.65], [-4.95, 16.75, 8.27], [-7.41, 12.83, 8.27], [2.13, 4.82, 8.35], [-5.27, 12.93, 8.35], [2.55, 3.89, 10.01], [0.09, 2.03, 10.01], [-5.43, 15.63, 9.96], [-7.9, 13.94, 9.96], [-4.94, 16.71, 11.64], [-7.4, 12.87, 11.64], [2.16, 4.83, 11.64], [-5.24, 12.92, 11.64], [2.56, 3.9, 13.3], [0.09, 2.01, 13.3], [-5.43, 15.62, 13.3], [-7.9, 13.96, 13.3], [-4.94, 16.71, 14.96], [-7.4, 12.87, 14.96], [2.16, 4.83, 14.96], [-5.24, 12.92, 14.96], [2.56, 3.9, 16.62], [0.09, 2.01, 16.62], [-5.43, 15.62, 16.62], [-7.9, 13.96, 16.62], [-4.94, 16.71, 18.28], [-7.4, 12.87, 18.28], [2.16, 4.83, 18.28], [-5.24, 12.92, 18.28], [2.56, 3.9, 19.94], [0.09, 2.01, 19.94], [-5.43, 15.62, 19.94], [-7.9, 13.96, 19.94], [-4.99, 16.69, 21.66], [-7.41, 12.86, 21.61], [2.16, 4.81, 21.61], [-5.24, 12.91, 21.54], [2.45, 3.87, 23.3], [0.05, 1.93, 23.23], [-5.5, 15.54, 23.35], [-7.94, 13.9, 23.33], [-4.99, 16.59, 25.01], [-7.29, 12.8, 24.94], [1.79, 4.86, 24.81], [-5.33, 12.56, 24.55], [-2.3, 3.69, 6.96], [0.17, 8.14, 6.96], [-0.55, 3.84, 6.65], [1.92, 8.0, 6.65], [-0.01, 4.91, 8.27], [2.46, 6.92, 8.27], [-2.8, 4.82, 8.35], [-0.34, 1.1, 8.35], [-2.38, 3.89, 10.01], [0.09, 7.94, 10.01], [-0.5, 3.8, 9.96], [1.97, 8.03, 9.96], [-0.0, 4.88, 11.64], [2.46, 6.95, 11.64], [-2.77, 4.83, 11.64], [-0.31, 1.09, 11.64], [-2.38, 3.9, 13.3], [0.09, 7.93, 13.3], [-0.5, 3.78, 13.3], [1.97, 8.05, 13.3], [-0.0, 4.88, 14.96], [2.46, 6.95, 14.96], [-2.77, 4.83, 14.96], [-0.31, 1.09, 14.96], [-2.38, 3.9, 16.62], [0.09, 7.93, 16.62], [-0.5, 3.78, 16.62], [1.97, 8.05, 16.62], [-0.0, 4.88, 18.28], [2.46, 6.95, 18.28], [-2.77, 4.83, 18.28], [-0.31, 1.09, 18.28], [-2.38, 3.9, 19.94], [0.09, 7.93, 19.94], [-0.5, 3.78, 19.94], [1.97, 8.05, 19.94], [0.0, 4.84, 21.6], [2.43, 6.94, 21.62], [-2.79, 4.83, 21.52], [-0.33, 1.06, 21.54], [-2.44, 3.88, 23.16], [0.02, 7.92, 23.3], [-0.55, 3.74, 23.27], [1.9, 8.02, 23.33], [-0.43, 4.97, 24.89], [2.49, 6.86, 24.92], [-2.71, 5.05, 24.6], [-0.46, 0.76, 24.6], [-3.04, 9.74, 46.42], [-2.34, 12.33, 47.11], [-1.08, 12.65, 44.84], [-5.25, 9.31, 44.8], [-3.5, 9.65, 42.6], [-2.51, 12.3, 42.6], [-1.05, 12.64, 40.4], [-5.23, 9.3, 40.4], [-3.5, 9.65, 38.2], [-2.51, 12.3, 38.2], [-1.05, 12.64, 36.0], [-5.23, 9.3, 36.0], [-3.5, 9.65, 33.8], [-2.51, 12.3, 33.8], [-1.07, 12.59, 31.64], [-5.29, 9.25, 31.67], [-3.54, 9.56, 29.54], [-2.83, 12.3, 29.62], [-0.81, 12.4, 28.08], [-5.23, 8.93, 27.3], [-1.81, 5.3, 46.42], [-1.1, 7.9, 47.11], [0.15, 8.21, 44.84], [-4.01, 4.87, 44.8], [-2.26, 5.22, 42.6], [-1.27, 7.86, 42.6], [0.18, 8.2, 40.4], [-4.0, 4.86, 40.4], [-2.26, 5.22, 38.2], [-1.27, 7.86, 38.2], [0.18, 8.2, 36.0], [-4.0, 4.86, 36.0], [-2.26, 5.22, 33.8], [-1.27, 7.86, 33.8], [0.11, 8.17, 31.5], [0.89, 10.74, 31.62], [-2.13, 5.01, 29.55], [-1.43, 7.74, 29.27], [-0.15, 7.79, 26.8], [0.7, 10.45, 27.64], [-0.58, 0.87, 46.42], [0.13, 3.46, 47.11], [1.39, 3.77, 44.84], [2.15, 6.35, 44.8], [3.9, 6.7, 42.6], [-0.04, 3.43, 42.6], [1.42, 3.76, 40.4], [2.17, 6.34, 40.4], [3.9, 6.7, 38.2], [-0.04, 3.43, 38.2], [1.42, 3.76, 36.0], [2.17, 6.34, 36.0], [3.9, 6.7, 33.8], [-0.04, 3.43, 33.8], [1.37, 3.87, 31.56], [2.21, 6.41, 31.61], [-0.71, 1.01, 29.65], [0.23, 3.58, 29.18], [2.11, 4.49, 26.72], [2.13, 6.89, 27.74], [-4.28, 14.18, 46.42], [-8.51, 10.85, 47.11], [-7.25, 11.17, 44.84], [-6.48, 13.74, 44.8], [-4.73, 14.09, 42.6], [-8.67, 10.82, 42.6], [-7.22, 11.16, 40.4], [-6.46, 13.74, 40.4], [-4.73, 14.09, 38.2], [-8.67, 10.82, 38.2], [-7.22, 11.16, 36.0], [-6.46, 13.74, 36.0], [-4.73, 14.09, 33.8], [-8.67, 10.82, 33.8], [-7.17, 11.18, 31.61], [-6.53, 13.79, 31.65], [-4.84, 14.39, 29.55], [-8.45, 10.96, 29.25], [-7.44, 10.26, 26.86], [-6.0, 14.49, 27.03]], "relaxed_positions_A": [[-2.3, 9.6, 6.96], [-4.77, 8.14, 6.96], [-0.55, 9.75, 6.65], [-3.02, 8.0, 6.65], [-0.01, 10.83, 8.27], [-2.48, 6.92, 8.27], [-2.8, 10.73, 8.35], [-0.34, 7.02, 8.35], [-2.38, 9.81, 10.01], [-4.85, 7.94, 10.01], [-0.5, 9.72, 9.96], [-2.96, 8.03, 9.96], [-0.0, 10.79, 11.64], [-2.47, 6.95, 11.64], [-2.77, 10.75, 11.64], [-0.31, 7.0, 11.64], [-2.38, 9.82, 13.3], [-4.84, 7.93, 13.3], [-0.5, 9.7, 13.3], [-2.96, 8.05, 13.3], [-0.0, 10.79, 14.96], [-2.47, 6.95, 14.96], [-2.77, 10.75, 14.96], [-0.31, 7.0, 14.96], [-2.38, 9.82, 16.62], [-4.84, 7.93, 16.62], [-0.5, 9.7, 16.62], [-2.96, 8.05, 16.62], [-0.0, 10.79, 18.28], [-2.47, 6.95, 18.28], [-2.77, 10.75, 18.28], [-0.31, 7.0, 18.28], [-2.38, 9.82, 19.94], [-4.84, 7.93, 19.94], [-0.5, 9.7, 19.94], [-2.96, 8.05, 19.94], [-0.0, 10.82, 21.57], [-2.46, 6.94, 21.61], [-2.79, 10.76, 21.56], [-0.31, 6.97, 21.63], [-2.33, 9.87, 23.19], [-4.84, 7.92, 23.15], [-0.46, 9.7, 23.22], [-2.96, 8.1, 23.25], [0.07, 10.77, 24.86], [-2.8, 7.04, 24.97], [-2.66, 10.91, 24.73], [-0.57, 7.12, 25.01], [-7.23, 9.6, 6.96], [-4.77, 14.06, 6.96], [-5.48, 9.75, 6.65], [-3.02, 13.91, 6.65], [-4.95, 10.83, 8.27], [-2.48, 12.83, 8.27], [-7.74, 10.73, 8.35], [-5.27, 7.02, 8.35], [-7.31, 9.81, 10.01], [-4.85, 13.86, 10.01], [-5.43, 9.72, 9.96], [-2.96, 13.94, 9.96], [-4.94, 10.79, 11.64], [-2.47, 12.87, 11.64], [-7.71, 10.75, 11.64], [-5.24, 7.0, 11.64], [-7.31, 9.82, 13.3], [-4.84, 13.84, 13.3], [-5.43, 9.7, 13.3], [-2.96, 13.96, 13.3], [-4.94, 10.79, 14.96], [-2.47, 12.87, 14.96], [-7.71, 10.75, 14.96], [-5.24, 7.0, 14.96], [-7.31, 9.82, 16.62], [-4.84, 13.84, 16.62], [-5.43, 9.7, 16.62], [-2.96, 13.96, 16.62], [-4.94, 10.79, 18.28], [-2.47, 12.87, 18.28], [-7.71, 10.75, 18.28], [-5.24, 7.0, 18.28], [-7.31, 9.82, 19.94], [-4.84, 13.84, 19.94], [-5.43, 9.7, 19.94], [-2.96, 13.96, 19.94], [-4.96, 10.8, 21.63], [-2.49, 12.87, 21.61], [-7.73, 10.73, 21.66], [-5.27, 7.01, 21.54], [-7.3, 9.8, 23.31], [-4.85, 13.76, 23.22], [-5.43, 9.67, 23.31], [-2.96, 13.94, 23.34], [-4.72, 10.72, 24.91], [-2.27, 12.86, 24.93], [-7.82, 10.69, 25.03], [-5.14, 6.83, 24.65], [2.63, 3.69, 6.96], [0.17, 2.23, 6.96], [-5.48, 15.67, 6.65], [-7.95, 13.91, 6.65], [-4.95, 16.75, 8.27], [-7.41, 12.83, 8.27], [2.13, 4.82, 8.35], [-5.27, 12.93, 8.35], [2.55, 3.89, 10.01], [0.09, 2.03, 10.01], [-5.43, 15.63, 9.96], [-7.9, 13.94, 9.96], [-4.94, 16.71, 11.64], [-7.4, 12.87, 11.64], [2.16, 4.83, 11.64], [-5.24, 12.92, 11.64], [2.56, 3.9, 13.3], [0.09, 2.01, 13.3], [-5.43, 15.62, 13.3], [-7.9, 13.96, 13.3], [-4.94, 16.71, 14.96], [-7.4, 12.87, 14.96], [2.16, 4.83, 14.96], [-5.24, 12.92, 14.96], [2.56, 3.9, 16.62], [0.09, 2.01, 16.62], [-5.43, 15.62, 16.62], [-7.9, 13.96, 16.62], [-4.94, 16.71, 18.28], [-7.4, 12.87, 18.28], [2.16, 4.83, 18.28], [-5.24, 12.92, 18.28], [2.56, 3.9, 19.94], [0.09, 2.01, 19.94], [-5.43, 15.62, 19.94], [-7.9, 13.96, 19.94], [-4.99, 16.69, 21.67], [-7.41, 12.86, 21.61], [2.16, 4.81, 21.61], [-5.25, 12.91, 21.53], [2.46, 3.86, 23.29], [0.05, 1.93, 23.23], [-5.49, 15.54, 23.36], [-7.94, 13.9, 23.32], [-5.0, 16.6, 25.02], [-7.31, 12.79, 24.93], [1.81, 4.88, 24.79], [-5.38, 12.54, 24.52], [-2.3, 3.69, 6.96], [0.17, 8.14, 6.96], [-0.55, 3.84, 6.65], [1.92, 8.0, 6.65], [-0.01, 4.91, 8.27], [2.46, 6.92, 8.27], [-2.8, 4.82, 8.35], [-0.34, 1.1, 8.35], [-2.38, 3.89, 10.01], [0.09, 7.94, 10.01], [-0.5, 3.8, 9.96], [1.97, 8.03, 9.96], [-0.0, 4.88, 11.64], [2.46, 6.95, 11.64], [-2.77, 4.83, 11.64], [-0.31, 1.09, 11.64], [-2.38, 3.9, 13.3], [0.09, 7.93, 13.3], [-0.5, 3.78, 13.3], [1.97, 8.05, 13.3], [-0.0, 4.88, 14.96], [2.46, 6.95, 14.96], [-2.77, 4.83, 14.96], [-0.31, 1.09, 14.96], [-2.38, 3.9, 16.62], [0.09, 7.93, 16.62], [-0.5, 3.78, 16.62], [1.97, 8.05, 16.62], [-0.0, 4.88, 18.28], [2.46, 6.95, 18.28], [-2.77, 4.83, 18.28], [-0.31, 1.09, 18.28], [-2.38, 3.9, 19.94], [0.09, 7.93, 19.94], [-0.5, 3.78, 19.94], [1.97, 8.05, 19.94], [-0.0, 4.85, 21.61], [2.43, 6.95, 21.62], [-2.79, 4.83, 21.52], [-0.34, 1.07, 21.54], [-2.43, 3.89, 23.15], [0.03, 7.93, 23.29], [-0.54, 3.74, 23.27], [1.91, 8.03, 23.32], [-0.43, 4.97, 24.89], [2.49, 6.88, 24.91], [-2.69, 5.06, 24.6], [-0.45, 0.78, 24.62], [-3.07, 9.75, 46.45], [-2.36, 12.34, 47.13], [-1.1, 12.65, 44.86], [-5.27, 9.31, 44.82], [-3.52, 9.66, 42.62], [-2.53, 12.31, 42.62], [-1.07, 12.64, 40.42], [-5.25, 9.31, 40.42], [-3.52, 9.66, 38.22], [-2.53, 12.31, 38.22], [-1.07, 12.64, 36.02], [-5.25, 9.31, 36.02], [-3.52, 9.66, 33.82], [-2.53, 12.31, 33.82], [-1.09, 12.58, 31.64], [-5.31, 9.25, 31.69], [-3.53, 9.56, 29.57], [-2.84, 12.3, 29.61], [-0.81, 12.44, 28.06], [-5.19, 8.97, 27.32], [-1.83, 5.31, 46.45], [-1.13, 7.9, 47.13], [0.13, 8.22, 44.86], [-4.03, 4.88, 44.82], [-2.29, 5.22, 42.62], [-1.29, 7.87, 42.62], [0.16, 8.21, 40.42], [-4.02, 4.87, 40.42], [-2.29, 5.22, 38.22], [-1.29, 7.87, 38.22], [0.16, 8.21, 36.02], [-4.02, 4.87, 36.02], [-2.29, 5.22, 33.82], [-1.29, 7.87, 33.82], [0.1, 8.16, 31.51], [0.87, 10.73, 31.65], [-2.17, 5.02, 29.57], [-1.44, 7.73, 29.3], [-0.15, 7.81, 26.77], [0.66, 10.44, 27.67], [-0.6, 0.87, 46.45], [0.11, 3.47, 47.13], [1.37, 3.78, 44.86], [2.13, 6.35, 44.82], [3.88, 6.7, 42.62], [-0.06, 3.43, 42.62], [1.4, 3.77, 40.42], [2.15, 6.35, 40.42], [3.88, 6.7, 38.22], [-0.06, 3.43, 38.22], [1.4, 3.77, 36.02], [2.15, 6.35, 36.02], [3.88, 6.7, 33.82], [-0.06, 3.43, 33.82], [1.35, 3.88, 31.57], [2.2, 6.41, 31.63], [-0.73, 0.99, 29.66], [0.18, 3.57, 29.22], [2.16, 4.52, 26.68], [2.11, 6.87, 27.77], [-4.3, 14.18, 46.45], [-8.53, 10.86, 47.13], [-7.27, 11.17, 44.86], [-6.5, 13.75, 44.82], [-4.75, 14.1, 42.62], [-8.69, 10.83, 42.62], [-7.24, 11.16, 40.42], [-6.49, 13.74, 40.42], [-4.75, 14.1, 38.22], [-8.69, 10.83, 38.22], [-7.24, 11.16, 36.02], [-6.49, 13.74, 36.02], [-4.75, 14.1, 33.82], [-8.69, 10.83, 33.82], [-7.18, 11.19, 31.61], [-6.54, 13.8, 31.67], [-4.85, 14.4, 29.57], [-8.46, 10.96, 29.26], [-7.44, 10.24, 26.84], [-6.04, 14.48, 27.05]], "largest_force_eV_per_A": 0.032}, "notes_on_the_results": {"warnings": ["Alone, the slab of ScAlN₂ has states deep in its gap, as a face that isn't fully reconstructed does. Its bare levels, the dipole and the work may therefore be far from a real surface's, and so may the line-up where the crystals hardly bond."]}, "run_times": ["structure search with the learned potential PET-MAD and D3 (272 atoms): 793 s on 16 vCPUs (AMD EPYC).", "r²SCAN+rVV10 potentials and edges of a bulk crystal in our DFT code, 2 runs (4 to 8 atoms): 4 to 5 s each on 16 vCPUs (AMD EPYC).", "HSE06 band edges of a bulk crystal in our DFT code, 2 runs (4 to 8 atoms): 5 to 8 s each on 16 vCPUs (AMD EPYC).", "r²SCAN+rVV10 relaxation of a slab in our DFT code, 7 runs (80 to 272 atoms): 80 to 3,708 s each on 16 vCPUs (AMD EPYC, Intel Xeon).", "r²SCAN+rVV10 single point of a slab in our DFT code, 3 runs (272 atoms): 408 to 736 s each on 60 vCPUs (Intel Xeon).", "r²SCAN+rVV10 single point of a slab in our DFT code, 4 runs (80 to 192 atoms): 107 to 234 s each on 16 vCPUs (AMD EPYC, Intel Xeon)."]}